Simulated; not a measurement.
{"film": "amorphous In–Zn oxide (In:Zn = 1:2)", "defect": "an added H₂ molecule", "series": "H₂ molecules in amorphous In–Zn oxide (In:Zn = 1:2), from site to site", "method": "Plane-wave PAW DFT in our DFT code, at the one k-point (¼, ¼, ¼) and at the film's own fixed lattice. r²SCAN found the structures, with the middle of a smooth cutoff at 330 eV in the searches and then at 540 eV. HSE06, DD-PBE0 and HISS are single points at those structures, at 510 eV. DD-PBE0 has 1/ε∞ = 0.249 of exact exchange, by the film's calculated ε∞, and HISS is a double range-separated hybrid. An even number of electrons was relaxed without spin, and then tested for a lower magnetic state in r²SCAN, but in the hybrids only at saddles with a narrow gap. \"HSE06, relaxed\" is no single point, but has each structure converged again in HSE06. At each charge DFT relaxed starting structures about the site, and for a full shell that stayed there a learned potential proposed more. The lowest form at the site was taken, which needn't be the lowest in the cell. Where hops were searched, it then settled, step by step, into any lower minimum that it reaches with its electrons kept, either over less than 0.2 eV or, if that minimum is no hop away, by a way no higher than its lowest hop. Values are for the settled form unless they say otherwise. Only intact H₂ was searched, and a split pair may lie lower. Its turning is treated as a harmonic vibration, which is crude in a wide void. A hop moves an O or H by over 1.5 Å to another site, or changes what an H is bonded to. It keeps any trapped electrons at every minimum and saddle on its way, and in r²SCAN has a barrier back of at least 0.15 eV. Its barrier is r²SCAN's highest saddle over the start, with no zero-point energy or correction for images. Where it has several, those within 0.1 eV of that one were tested too, and some lower ones, as where its prefactor is large. Its rate adds the waiting time over any of them that lengthens the wait by a quarter or more in some method. An untested one may still be the slowest. A rate is along that one way, and counts no time in any minimum but the start. A hop's end may fall further. A single hop may be undone, so these aren't the activation energies of diffusion. Climbing-image nudged elastic bands (NEBs) ran towards the likeliest neighbouring minima. A saddle was sought at each hump, and any that converged was relaxed down both sides, until saddles, or NEBs with no hump, joined the two ends, or a few rounds had run. The lowest hops found are given, with each sort of end in turn. Rates are from harmonic transition-state theory with quantum modes and no thermal expansion, times Skodje and Truhlar's tunnelling factor for a parabolic barrier. A prefactor is one saddle's rate divided by exp(−barrier/kT), so it includes the zero-point energy, which the barrier leaves out. Every method's rate has r²SCAN's prefactor, in which any other mode within 15 cm⁻¹ of zero counts as 15. The modes are the whole cell's, at the lower cutoff. Structures and charges are r²SCAN's. In, Ga and Zn count as bonded to O within 2.65, 2.35 and 2.5 Å, and to H within 2.45, 2.2 and 2.25. A bond to O is broken or made if it passes that by 0.15 Å on both sides. Coordinates are in Å from the O, the vacant site, the H or the middle of two H.", "film's_making": "The film is modelled by 7 cubic, periodic and stoichiometric cells of 156 atoms, with no surface and no hydrogen of their own. A learned potential cooled each from a melt, at 10 K/ps from 1,900 to 700 K, at no pressure. 1 more of this film's cells was dropped for beginning to crystallise. r²SCAN relaxed the cells to zero pressure, though a cube keeps a shear stress of about 1 GPa, and aged them: it put a vacancy (neutral, and +2) or a proton at each O, or a hydride beside each metal atom, relaxed, undid that and relaxed again, and kept any form that was over 0.04 eV lower with no O–O or metal–metal bond. A wider search can still find lower ones. A sputtered or ALD film isn't made so, and its structure may differ.", "known_errors": "At 34 sites r²SCAN's search was repeated with twice the effort and another seed. Of their 50 lowest barriers, 37 stayed within 0.05 eV. The rest moved by a median of 24%, and three several-fold, mostly as the defect began in another form. At the full cutoff and with opposite finite differences, 12 hops' r²SCAN prefactors moved by 0.08 of a decade (root mean square; 20%), but the harmonic approximation itself wasn't tested. Converged again in cells eight times as large, in r²SCAN at the lower cutoff, 61 barriers moved by 0.10 eV (root mean square; 12% of their mean), and most where the defect rearranges the film widely. Nine more had saddles whose filled level lay over r²SCAN's conduction edge or within 0.3 eV of it, and at least four of those ionised. Even with their electrons kept at the defect, the nine fell by 25% on average (17% in HSE06 at those structures), and two by over 75%. At the same structures, 31 r²SCAN barriers differed in VASP by 0.05 eV (root mean square; 6%). Against the RPA at the same structures, 36 barriers of defects with H were on average 12% lower in r²SCAN, and 7 to 8% in HSE06 and DD-PBE0, while HISS's scattered by 12%. For 24 of bare vacancies, the root mean square difference was 5% in HSE06 and DD-PBE0, 10% in r²SCAN and 14% in HISS.", "lab_check": "We found no measured barrier or rate that is known to be this defect's, so these values are unchecked. Models of films' anneals and transistors' drift that were built on like calculations have missed their tests against measurements.", "cell": {"atoms": "In24 Zn48 O84", "side_Å": 12.48, "film's_density_g/cm³": 6.17}, "site": "cell 5, site 106, an O that was chosen beside its cell's widest void", "charges": [{"charge": "0", "start": {"hydrogen_is": "H₂", "hydrogen": [{"nearest_O_Å": 2.404, "other_H_Å": 0.752, "Bader_charge_e": -0.02}, {"nearest_O_Å": 2.24, "other_H_Å": 0.752, "Bader_charge_e": 0.0}]}, "search": "33 relaxations at neighbouring places, 32 NEBs and 33 saddles", "hops": [{"hop": "from H₂ to one H on metal and a hydroxyl", "saddles_on_the_way": 1, "H_moves_Å": [2.88, 1.71], "film's_change": {"furthest_move": "Zn by 0.75 Å", "move_over_0.5_Å": "1 Zn", "bonds_broken": "2 Zn–O", "bonds_made": "1 In–O"}, "saddle": {"its_unstable_mode_moves_most": "H", "hydrogen": [{"nearest_O_Å": 2.293, "its_metals": "Zn at 1.94 Å (4 O)", "other_H_Å": 0.857, "Bader_charge_e": -0.33}, {"nearest_O_Å": 1.438, "next_O_Å": 2.66, "between_those_O_Å": 2.84, "nearest_O's_metals": "Zn at 2.00 Å (4 O), Zn at 2.00 Å (5 O), In at 2.11 Å (5 O)", "other_H_Å": 0.857, "Bader_charge_e": 0.29}], "atoms_within_3.5_Å_of_the_moving_H_xyz": "H 0.00 0.00 0.00; H 0.09 0.40 -0.75; O -0.24 -0.75 1.20; Zn -1.41 1.62 -0.84; Zn -1.79 -1.66 0.32; Zn 2.36 0.37 0.65; O -2.62 0.40 0.17; Zn -1.70 0.23 2.15; O -1.81 -1.50 -1.69; O 2.69 0.82 -1.16; Zn 1.32 1.55 -2.39; O 0.03 2.72 -1.63; O 2.00 2.07 1.43; In 1.06 -1.35 2.76; O 2.67 -1.39 1.32; O -1.37 2.98 0.70", "imaginary_wavenumber_cm⁻¹": 268}, "end": {"hydrogen_is": "one H on metal and a hydroxyl", "hydrogen": [{"nearest_O_Å": 2.493, "its_metals": "Zn at 1.87 Å (3 O), Zn at 1.90 Å (4 O), In at 2.02 Å (5 O)", "other_H_Å": 2.193, "Bader_charge_e": -0.49}, {"nearest_O_Å": 0.967, "next_O_Å": 2.79, "between_those_O_Å": 2.81, "nearest_O's_metals": "Zn at 2.13 Å (4 O), Zn at 2.15 Å (6 O), In at 2.20 Å (5 O)", "other_H_Å": 2.193, "Bader_charge_e": 0.55}]}, "end_over_the_start_eV": {"r²SCAN": 0.02, "HSE06": -0.09, "DD-PBE0": -0.09, "HISS": -0.18, "HSE06, relaxed": -0.08}, "barrier_eV": {"r²SCAN": 0.49, "HSE06": 0.49, "DD-PBE0": 0.49, "HISS": 0.51, "HSE06, relaxed": 0.5}, "barrier's_range_across_methods": {"eV": 0.02, "percent_of_their_mean": 4}, "repeats": [{"method": "Exact exchange with RPA correlation in our DFT code, on r²SCAN's orbitals, with a screening cutoff of 200 eV and at the same k-point and structures. The program warns of so coarse a mesh, but in one InGaZnO₄ cell a 2×2×2 one moved a level and two barriers by under 0.01 eV (about 1% of a barrier).", "barrier_eV": 0.68}], "zero-point_change_eV": 0.0, "rates": {"100 °C": {"prefactor_THz": 2.4, "log10_of_the_rate_per_second": {"r²SCAN": 5.8, "HSE06": 5.8, "DD-PBE0": 5.7, "HISS": 5.5, "HSE06, relaxed": 5.6}, "range_in_decades": 0.3, "H's_rate_over_D's": 1.7}, "250 °C": {"prefactor_THz": 1.8, "log10_of_the_rate_per_second": {"r²SCAN": 7.6, "HSE06": 7.6, "DD-PBE0": 7.5, "HISS": 7.4, "HSE06, relaxed": 7.5}, "range_in_decades": 0.2, "H's_rate_over_D's": 1.7}, "400 °C": {"prefactor_THz": 1.5, "log10_of_the_rate_per_second": {"r²SCAN": 8.5, "HSE06": 8.5, "DD-PBE0": 8.5, "HISS": 8.4, "HSE06, relaxed": 8.4}, "range_in_decades": 0.2, "H's_rate_over_D's": 1.6}}}, {"hop": "from H₂ to one H on metal and a hydroxyl", "saddles_on_the_way": 1, "H_moves_Å": [1.88, 0.85], "film's_change": {"furthest_move": "Zn by 0.40 Å"}, "saddle": {"its_unstable_mode_moves_most": "H", "hydrogen": [{"nearest_O_Å": 1.255, "next_O_Å": 2.66, "between_those_O_Å": 3.59, "nearest_O's_metals": "Zn at 1.92 Å (4 O), Zn at 1.95 Å (4 O), Zn at 1.97 Å (4 O)", "other_H_Å": 0.989, "Bader_charge_e": 0.38}, {"nearest_O_Å": 2.224, "its_metals": "Zn at 1.85 Å (4 O)", "other_H_Å": 0.989, "Bader_charge_e": -0.39}], "atoms_within_3.5_Å_of_the_moving_H_xyz": "H 0.00 0.00 0.00; H 0.22 0.81 0.52; O -0.55 -1.03 -0.46; Zn -2.13 -0.02 -0.06; Zn 1.64 0.35 1.63; Zn 0.10 -2.13 1.02; O 2.54 0.76 -0.12; Zn 2.46 -0.98 -1.04; O -2.06 -0.08 1.96; O 0.60 -1.13 2.61; Zn -0.49 -2.00 -2.17; O -1.27 0.79 -2.64; O 1.95 -2.39 0.18; O 1.34 -1.28 -2.65; O -2.64 2.00 -0.32; Zn 2.03 2.55 -0.85; In 0.65 0.66 -3.34", "imaginary_wavenumber_cm⁻¹": 907}, "end": {"hydrogen_is": "one H on metal and a hydroxyl", "hydrogen": [{"nearest_O_Å": 0.973, "next_O_Å": 2.56, "between_those_O_Å": 2.86, "nearest_O's_metals": "Zn at 1.97 Å (4 O), Zn at 2.00 Å (4 O), Zn at 2.02 Å (4 O)", "other_H_Å": 1.867, "Bader_charge_e": 0.56}, {"nearest_O_Å": 2.541, "its_metals": "Zn at 1.69 Å (4 O)", "other_H_Å": 1.867, "Bader_charge_e": -0.44}]}, "end_over_the_start_eV": {"r²SCAN": 0.3, "HSE06": 0.25, "DD-PBE0": 0.25, "HISS": 0.32, "HSE06, relaxed": 0.25}, "barrier_eV": {"r²SCAN": 0.54, "HSE06": 0.54, "DD-PBE0": 0.55, "HISS": 0.64, "HSE06, relaxed": 0.55}, "barrier's_range_across_methods": {"eV": 0.1, "percent_of_their_mean": 18}, "zero-point_change_eV": -0.04, "rates": {"100 °C": {"prefactor_THz": 12.0, "log10_of_the_rate_per_second": {"r²SCAN": 5.8, "HSE06": 5.8, "DD-PBE0": 5.7, "HISS": 4.4, "HSE06, relaxed": 5.6}, "range_in_decades": 1.4, "H's_rate_over_D's": 3.3}, "250 °C": {"prefactor_THz": 5.0, "log10_of_the_rate_per_second": {"r²SCAN": 7.5, "HSE06": 7.5, "DD-PBE0": 7.4, "HISS": 6.5, "HSE06, relaxed": 7.4}, "range_in_decades": 1.0, "H's_rate_over_D's": 2.6}, "400 °C": {"prefactor_THz": 3.0, "log10_of_the_rate_per_second": {"r²SCAN": 8.4, "HSE06": 8.4, "DD-PBE0": 8.4, "HISS": 7.7, "HSE06, relaxed": 8.3}, "range_in_decades": 0.8, "H's_rate_over_D's": 2.3}}}, {"hop": "H₂ moves to another place", "saddles_on_the_way": 1, "H_moves_Å": [3.23, 3.13], "film's_change": {"furthest_move": "O by 1.29 Å", "move_over_0.5_Å": "1 O, 2 Zn and 1 In", "bonds_broken": "1 In–O and 5 Zn–O", "bonds_made": "1 In–O and 2 Zn–O"}, "saddle": {"its_unstable_mode_moves_most": "H", "hydrogen": [{"nearest_O_Å": 2.229, "its_metals": "Zn at 2.01 Å (3 O)", "other_H_Å": 0.754, "Bader_charge_e": -0.03}, {"nearest_O_Å": 2.159, "its_metals": "Zn at 2.14 Å (3 O), Zn at 2.25 Å (4 O)", "other_H_Å": 0.754, "Bader_charge_e": 0.02}], "atoms_within_3.5_Å_of_the_moving_H_xyz": "H 0.00 0.00 0.00; H 0.71 0.26 -0.04; Zn 0.02 1.92 -0.94; O -0.16 -2.14 -0.23; Zn -0.10 -0.99 -2.02; Zn 0.88 -1.63 1.43; O -2.36 0.05 -0.48; O 0.66 0.08 2.50; Zn -1.97 -1.66 0.31; O 1.28 2.37 0.41; O -0.32 1.04 -2.50; O 2.62 -1.76 0.48; O -1.97 1.82 1.78; In 2.26 1.29 2.08; Zn -0.46 2.98 1.42; O -2.09 -1.44 2.29; O 1.55 -1.60 -2.67", "imaginary_wavenumber_cm⁻¹": 267}, "end": {"hydrogen_is": "H₂", "hydrogen": [{"nearest_O_Å": 2.242, "its_metals": "Zn at 1.98 Å (3 O)", "other_H_Å": 0.767, "Bader_charge_e": -0.09}, {"nearest_O_Å": 1.846, "its_metals": "Zn at 2.03 Å (3 O)", "other_H_Å": 0.767, "Bader_charge_e": 0.08}]}, "end_over_the_start_eV": {"r²SCAN": 1.08, "HSE06": 1.12, "DD-PBE0": 1.12, "HISS": 1.1, "HSE06, relaxed": 1.13}, "barrier_eV": {"r²SCAN": 1.24, "HSE06": 1.29, "DD-PBE0": 1.29, "HISS": 1.29, "HSE06, relaxed": 1.3}, "barrier's_range_across_methods": {"eV": 0.05, "percent_of_their_mean": 4}, "zero-point_change_eV": 0.03, "rates": {"100 °C": {"prefactor_THz": 9.3, "log10_of_the_rate_per_second": {"r²SCAN": -3.8, "HSE06": -4.5, "DD-PBE0": -4.5, "HISS": -4.4, "HSE06, relaxed": -4.5}, "range_in_decades": 0.7, "H's_rate_over_D's": 1.3}, "250 °C": {"prefactor_THz": 12.0, "log10_of_the_rate_per_second": {"r²SCAN": 1.1, "HSE06": 0.6, "DD-PBE0": 0.6, "HISS": 0.7, "HSE06, relaxed": 0.6}, "range_in_decades": 0.5, "H's_rate_over_D's": 1.3}, "400 °C": {"prefactor_THz": 13.0, "log10_of_the_rate_per_second": {"r²SCAN": 3.8, "HSE06": 3.4, "DD-PBE0": 3.5, "HISS": 3.5, "HSE06, relaxed": 3.4}, "range_in_decades": 0.4, "H's_rate_over_D's": 1.4}}}]}], "note_on_the_runs": "A run of rough relaxations has up to four, with the time of all and the steps of the longest.", "run_times": ["rough r²SCAN relaxations of a search, in our DFT code, 9 runs (158 atoms): 53 to 452 s each on 8 vCPUs (AMD EPYC).", "rough r²SCAN bands, with their saddles and descents, in our DFT code, 32 runs (158 atoms): 84 to 2,429 s each on 8 vCPUs (AMD EPYC, Intel Xeon).", "r²SCAN saddle search and single point, in our DFT code, 3 runs (158 atoms): 180 to 201 s each on 8 vCPUs (AMD EPYC).", "single points in HSE06, DD-PBE0, HISS, with the search for lower states, in our DFT code, 6 runs (158 atoms): 36 to 67 s each on one H100.", "HSE06 saddle search and single point, in our DFT code, 3 runs (158 atoms): 24 to 28 s each on one H100.", "r²SCAN relaxation and single point, in our DFT code, 3 runs (158 atoms): 152 to 241 s each on 8 vCPUs (AMD EPYC).", "HSE06 relaxation and single point, in our DFT code, 3 runs (158 atoms): 21 to 32 s each on one H100.", "the whole cell's rough r²SCAN force constants, by finite differences, in our DFT code, 4 runs (158 atoms): 158 to 173 s each on one H100.", "single point with r²SCAN, then the RPA, in our DFT code, 2 runs (158 atoms): 75 to 79 s each on one H100."]}